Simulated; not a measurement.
{"formula": "SrInTaO5", "space_group": "C2/c", "property": "effective masses", "method": {"name": "r²SCAN without spin–orbit coupling or phonons, as the bare bands' conductivity masses, averaged over each edge's carriers at 300 K", "program": "The DFT code and BoltzTraP2 26.3.1", "known_error": "In our tests against HSE06 with spin–orbit coupling, r²SCAN's mean masses were 8% off for the electrons of 12 semiconductors and 13% off for the holes of nine, which were mostly too light."}, "notes": ["A carrier's mass is the harmonic mean over directions.", "The distance to the next band is the least at one k-point, among the states within 0.1 eV of the edge.", "Coordinates of k are in the reciprocal axes of the conventional cell.", "The remaining notes are on the crystal's structure and ground state.", "In a wide-gap oxide of Ti, V, Nb, Ta, Mo or W, the gap in r²SCAN is typically 0 to 15% below the measured edge of absorption, by our tests."], "structure": {"cell": {"a": 7.091, "b": 9.601, "c": 7.678, "beta": 113.99}, "sites": [["Sr", "4e", 0, 0.3234, 0.25], ["In", "4e", 0, 0.6885, 0.25], ["Ta", "4a", 0, 0, 0], ["O", "4e", 0, 0.0516, 0.25], ["O", "8f", 0.0956, 0.196, 0.5801], ["O", "8f", 0.2068, 0.4515, 0.9198]], "relaxed_in": "r²SCAN", "starting_structure": "a guess, made by putting other elements into a known structure and scaling its cell"}, "values": {"electron_mass_mₑ": 0.48, "electron_masses_by_direction_mₑ": {"along b": 0.39, "at 16° from the normal to the bc plane": 0.47, "at 16° from c": 0.66}, "electron_density_of_states_mass_mₑ": 0.48, "effective_density_of_conduction_states_at_300_K_per_cm3": 8.3e+18, "conduction_bottom_at": "Γ", "distance_to_the_next_conduction_band_eV": 0.9, "hole_mass_mₑ": 2.9, "hole_masses_by_direction_mₑ": {"at 18° from the normal to the ab plane": 1.6, "at 18° from a": 3.9, "along b": 7.5}, "hole_density_of_states_mass_mₑ": 5.1, "effective_density_of_valence_states_at_300_K_per_cm3": 2.9e+20, "valence_top_at": "near k = (0.29, 0, −0.15)", "distance_to_the_next_valence_band_eV": 0.14}, "ground_state": {"method": "r²SCAN", "program": "dft", "energy_above_hull_meV_per_atom": 105, "magnetic_order": "none"}, "run_times": {"this_property": ["r²SCAN single point with band energies, 5 runs (16 atoms, 45 k-points): from 6 s (bands at 72 k-points) to 23 s (bands at 320 k-points) on 16 vCPUs (AMD EPYC), summing to 84 s.", "r²SCAN single point with band energies (16 atoms, 45 k-points, bands at 1 k-point): 11 s on 4 vCPUs (AMD EPYC).", "BoltzTraP2, band interpolation and Boltzmann transport (16 atoms, 4 bands, 581 irreducible k-points): 4 s on 4 vCPUs (AMD EPYC).", "Together these used 23 vCPU-minutes."]}}